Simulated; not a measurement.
{"property": "how strain changes a point defect's energies", "host": "wurtzite AlN", "formula": "AlN", "defect": "Ca on a site of Al paired with O on a site of N", "symbol": "Ca_Al–O_N", "method": "Plane-wave PAW DFT, in a supercell of 300 sites with one k-point at Γ, Gaussian smearing of 0.01 eV and no symmetry, at 0 K and without vibrations, dispersion or spin–orbit coupling. Each charge starts from its own lowest site, structure and spin, which a search of many sites, rebonded shapes and random moves had found in r²SCAN and HSE06, without strain and with an older build. HSE06 relaxed the atoms to 0.005 eV/Å without strain, and to 0.01 at each strain of the series. DD-r²SCAN and r²SCAN each moved the atoms again, without strain. Each method has its own lattice and elastic constants, and its cutoff's middle is 510 eV in HSE06, 570 eV in DD-r²SCAN and 570 eV in r²SCAN. DD-r²SCAN is a dielectric-dependent global hybrid on r²SCAN, whose 23.6% of exact exchange is the inverse of r²SCAN's optical permittivity. G₀W₀ gives only the slope of the host's gap, on r²SCAN's orbitals and lattice and among 6×6×2 k-points, and warned that its gap or screening isn't converged. Each relaxed cell was searched for lower electronic states, with an open shell's net spin held. A strained one starts from the unstrained structure and magnetic order, so another form may come lower under strain. Dipoles come from the stress less the perfect supercell's, averaged over the defect's own symmetry. Charged formation energies have Kumagai and Oba's correction, with r²SCAN's static permittivity and its slope in the strain. Their dipoles take the band edge's own slope, in place of the program's estimated offset.", "known_error": "Against measurements, and as a share of their mean size, HSE06 missed the volumes of 12 dopants in Si, Ge, GaAs and diamond by 20% on average, the pressure shifts of 16 levels in Si, Ge, GaAs and InP by 19%, and the traceless dipoles of 6 defects in Si and diamond by 26%, with every clear sign right. Most of those levels' shifts are largely the band's own. No other host was checked, and so no oxide or nitride.", "definitions": "Strain and stress are positive in tension. The conventional cell's a lies along x and its b in the plane of x and y, and tensors are listed as xx, yy, zz, yz, xz and xy. The elastic dipole is minus the formation energy's slope in the strain, with the atoms' chemical potentials fixed. The relaxation volume is that energy's slope in the pressure, where 1 Å³ is 6.24 meV/GPa. It's the crystal's change of volume at a fixed number of sites. An atom's listed neighbours are only its nearest, and may leave out bonds that are over about a tenth longer. A charged defect's values depend on where its electrons go, and have the Fermi level tied to the valence band's top unless they name the conduction band. Where a strain splits either edge, dipoles and slopes take its mean, while the series takes the highest valence state and the lowest conduction one. Under biaxial strain the crystal is a film on the named plane with a free face, and under uniaxial stress a bar along the named direction with free sides, both by linear elasticity. Slopes are for the printed orientation under each equivalent plane or direction. The series takes at each sign the one that lowers the energy most, as if the defect could turn. Each charge is oriented and turned by itself, so the difference of two charges' printed slopes needn't be a level's. The values hold only for the printed form and its copies under the host's symmetry. Any form on an unlike site or along an unlike bond (basal instead of along c, or the reverse) wasn't strained, though it can lie close in energy and have slopes of the other sign.", "notes": [], "host_crystal": {"space_group": "P6_3mc", "a_b_c_Å": {"HSE06": [3.105, 3.105, 4.968], "DD-r²SCAN": [3.094, 3.094, 4.951], "r²SCAN": [3.107, 3.107, 4.979]}, "volume_per_atom_Å3": {"HSE06": 10.37, "DD-r²SCAN": 10.26, "r²SCAN": 10.41}, "bulk_modulus_GPa": {"HSE06": 212, "DD-r²SCAN": 220, "r²SCAN": 210}, "elastic_constants_in_HSE06_GPa": {"C11": 406, "C12": 140, "C13": 110, "C33": 381, "C44": 123, "C66": 133}, "band_gap_eV": {"HSE06": 5.62, "DD-r²SCAN": 6.79, "r²SCAN": 4.91}, "gap_under_pressure_meV_per_GPa": {"HSE06": 43.7, "DD-r²SCAN": 43.8, "r²SCAN": 42.1, "G₀W₀": 47.5}, "dipole_to_add_per_unit_charge_for_the_conduction_band_in_HSE06_eV": [12.2, 12.2, 4.4, 0.0, 0.0, 0.0]}, "states": [{"charge": 1, "net_spin_μB": 1, "structure_in_HSE06": {"point_group_within_0.04_Å": "1", "in_words": "One O has 3 Al at 1.87 to 1.89 Å and 1 Ca at 2.21 Å, and lies 0.35 Å from a site of N, which in the perfect crystal has 4 neighbours at a mean 1.89 Å. One Ca has 3 N at 2.16 to 2.22 Å, 1 O at 2.21 Å and 3 Al at 3.06 to 3.10 Å, and lies on a site of Al, which in the perfect crystal has 4 neighbours at a mean 1.89 Å. The host's other largest moves are N by 0.44 Å. The largest moments, in μB, are 0.64 on N.", "nearest_atoms_Å": ["O 0.90 -0.56 -0.30", "Ca -0.90 0.56 0.29", "Al 0.67 -2.28 0.41", "Al 2.28 0.48 0.41", "Al 0.69 -0.44 -2.17", "N -2.69 -0.52 -0.25", "N -0.94 2.70 -0.31", "N -0.93 0.50 2.51", "Al -2.55 -0.44 -2.08", "Al -0.94 2.36 -2.22"]}, "Bader_charges_and_volumes_in_HSE06": "O -1.74 e and 14.0 Å³; Ca +1.47 e and 11.2 Å³; the perfect host's Al +2.48 e and 3.7 Å³; the perfect host's N -2.48 e and 17.0 Å³", "elastic_dipole_eV": {"HSE06": [13.0, 11.5, 16.3, -0.2, -1.3, -1.6], "DD-r²SCAN": [13.4, 11.9, 16.6, -0.2, -1.4, -1.7], "r²SCAN": [12.9, 11.4, 16.2, 0.0, -1.2, -1.4]}, "relaxation_volume_Å3": {"HSE06": 10.4, "DD-r²SCAN": 10.3, "r²SCAN": 10.5}, "relaxation_volume_with_the_Fermi_level_at_the_conduction_band_Å3": {"HSE06": 17.4, "DD-r²SCAN": 17.3, "r²SCAN": 17.2}, "slopes_of_the_formation_energy": {"meV_per_%_of_biaxial_strain": {"(0 0 1)": {"HSE06": -151, "DD-r²SCAN": -159, "r²SCAN": -154}}, "meV_per_%_of_strain_under_uniaxial_stress": {"[1 0 0]": {"HSE06": -63, "DD-r²SCAN": -66, "r²SCAN": -64}, "[1 1 0]": {"HSE06": -31, "DD-r²SCAN": -32, "r²SCAN": -35}, "[0 1 0]": {"HSE06": -66, "DD-r²SCAN": -71, "r²SCAN": -66}}}}, {"charge": 0, "net_spin_μB": 0, "structure_in_HSE06": {"point_group_within_0.1_Å": "m", "in_words": "One O has 3 Al at 1.86 to 1.89 Å and 1 Ca at 2.21 Å, and lies 0.39 Å from a site of N, which in the perfect crystal has 4 neighbours at a mean 1.89 Å. One Ca has 3 N at 2.18 to 2.23 Å, 1 O at 2.21 Å and 3 Al at 3.08 to 3.10 Å, and lies on a site of Al, which in the perfect crystal has 4 neighbours at a mean 1.89 Å.", "nearest_atoms_Å": ["O 0.91 -0.53 -0.33", "Ca -0.91 0.53 0.33", "Al 0.66 -2.23 0.39", "Al 2.26 0.55 0.39", "Al 0.66 -0.38 -2.19", "N -0.96 2.62 -0.28", "N -2.75 -0.48 -0.28", "N -0.95 0.55 2.56", "Al -0.96 2.41 -2.10", "Al -2.57 -0.38 -2.10"]}, "Bader_charges_and_volumes_in_HSE06": "O -1.74 e and 13.9 Å³; Ca +1.45 e and 11.1 Å³", "elastic_dipole_eV": {"HSE06": [16.8, 14.9, 9.9, 0.8, -1.4, -1.6], "DD-r²SCAN": [17.4, 15.4, 10.1, 0.9, -1.5, -1.7], "r²SCAN": [16.6, 14.7, 9.7, 0.8, -1.4, -1.6]}, "relaxation_volume_Å3": {"HSE06": 10.3, "DD-r²SCAN": 10.2, "r²SCAN": 10.3}, "slopes_of_the_formation_energy": {"meV_per_%_of_biaxial_strain": {"(0 0 1)": {"HSE06": -260, "DD-r²SCAN": -270, "r²SCAN": -260}}, "meV_per_%_of_strain_under_uniaxial_stress": {"[1 0 0], [0 1 0]": {"HSE06": -104, "DD-r²SCAN": -109, "r²SCAN": -105}, "[1 1 0]": {"HSE06": -69, "DD-r²SCAN": -71, "r²SCAN": -69}}}}], "levels": [{"transition": "(+1/0)", "above_the_valence_band_eV": {"HSE06": 0.52, "DD-r²SCAN": 1.06, "r²SCAN": 0.1}, "growth_of_its_distance_from_the_valence_band_meV_per_GPa": {"HSE06": -1, "DD-r²SCAN": -1, "r²SCAN": -1}, "growth_of_its_distance_from_the_conduction_band_meV_per_GPa": {"HSE06": 44, "DD-r²SCAN": 44, "r²SCAN": 43}}], "agreement_of_the_methods": "Each of the defect's volumes and slopes has 3 methods. Of the 11 that aren't close to zero, they agree on every sign, and their range is a median 4% of the largest size.", "series_in_HSE06": {"hydrostatic_pressure": {"volume_change_%": [-1.5, 0.0, 1.5], "pressure_GPa": [3.27, 0.0, -3.08], "band_gap_eV": [5.761, 5.623, 5.485], "charge_+1": {"change_in_formation_energy_meV": [208, 0, -205], "the_same_at_the_conduction_band_meV": [346, 0, -342], "mean_distance_from_O_to_its_3_nearest_Al_Å": [1.868, 1.878, 1.888], "mean_distance_from_Ca_to_its_3_nearest_N_Å": [2.189, 2.201, 2.213]}, "charge_0": {"change_in_formation_energy_meV": [206, 0, -203], "mean_distance_from_O_to_its_3_nearest_Al_Å": [1.862, 1.872, 1.882], "mean_distance_from_Ca_to_its_3_nearest_N_Å": [2.183, 2.194, 2.205]}, "(+1/0)_above_the_valence_band_eV": [0.52, 0.522, 0.524]}, "biaxial_strain_on_(0 0 1)": {"strain_%": [-2.0, -1.0, 0.0, 1.0, 2.0], "stress_GPa": [-10.51, -5.05, 0.0, 4.65, 8.92], "volume_change_per_unit_strain": 1.42, "band_gap_eV": [6.014, 5.84, 5.623, 5.405, 5.189], "rise_of_the_valence_top_beyond_its_mean_slope_meV": [28, -2, 0, -4, -15], "charge_+1": {"change_in_formation_energy_meV": [302, 142, 0, -160, -335], "the_same_at_the_conduction_band_meV": [693, 359, 0, -377, -768], "mean_distance_from_O_to_its_3_nearest_Al_Å": [1.863, 1.87, 1.878, 1.886, 1.894], "mean_distance_from_Ca_to_its_3_nearest_N_Å": [2.175, 2.187, 2.201, 2.216, 2.23]}, "charge_0": {"change_in_formation_energy_meV": [499, 255, 0, -263, -531], "mean_distance_from_O_to_its_3_nearest_Al_Å": [1.857, 1.864, 1.872, 1.88, 1.888], "mean_distance_from_Ca_to_its_3_nearest_N_Å": [2.169, 2.181, 2.194, 2.207, 2.221]}, "(+1/0)_above_the_valence_band_eV": [0.719, 0.635, 0.522, 0.418, 0.325]}, "uniaxial_stress_along_[1 0 0]_unless_another_is_named": {"strain_%": [-1.0, 0.0, 1.0], "stress_GPa": [-3.53, 0.0, 3.35], "volume_change_per_unit_strain": 0.51, "band_gap_eV": [5.698, 5.623, 5.544], "charge_+1": {"direction": ["[1 1 0]", null, "[0 1 0]"], "change_in_formation_energy_meV": [24, 0, -71], "the_same_at_the_conduction_band_meV": [100, 0, -149], "mean_distance_from_O_to_its_3_nearest_Al_Å": [1.872, 1.878, 1.879], "mean_distance_from_Ca_to_its_3_nearest_N_Å": [2.197, 2.201, 2.207]}, "charge_0": {"direction": ["[1 1 0]", null, "[1 0 0]"], "change_in_formation_energy_meV": [64, 0, -107], "mean_distance_from_O_to_its_3_nearest_Al_Å": [1.866, 1.872, 1.873], "mean_distance_from_Ca_to_its_3_nearest_N_Å": [2.19, 2.194, 2.199]}, "(+1/0)_above_the_valence_band_eV": [0.562, 0.522, 0.485]}}, "run_times": ["HSE06 relaxation and search for lower states of the perfect supercell, in the DFT code (300 atoms): 30 s on one H100.", "HSE06 relaxation and search for lower states, in the DFT code, 2 runs (300 atoms): 34 to 36 s each on one H100.", "HSE06 relaxations and searches for lower states under strain of the perfect supercell, in the DFT code, 5 runs (300 atoms): 50 to 97 s each on one H200.", "HSE06 relaxations and searches for lower states under strain, in the DFT code, 2 runs (300 atoms): 216 to 271 s each on one H100.", "DD-r²SCAN relaxation and search for lower states of the perfect supercell, in the DFT code (300 atoms): 43 s on one H200.", "DD-r²SCAN relaxation and search for lower states, in the DFT code, 2 runs (300 atoms): 42 to 45 s each on one H100.", "r²SCAN relaxation and search for lower states of the perfect supercell, in the DFT code (300 atoms): 66 s on 16 vCPUs (AMD EPYC).", "r²SCAN relaxation and search for lower states, in the DFT code, 2 runs (300 atoms): 151 to 187 s each on 16 vCPUs (Intel Xeon 6975P-C)."]}